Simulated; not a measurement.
{"material": "I4/mmm Na₂HgO₂(001) on Pmn2₁ Cu₂MgSiSe₄(110)", "family": "junctions of semiconductors and insulators", "design": {"substrate": "Cu2MgSiSe4", "film": "Na2HgO2", "fit": 1}, "method": "One abrupt interface between two stoichiometric slabs in vacuum, at 0 K, with the film strained to the substrate. Indices are on the axes of each space group's standard setting. Each crystal was relaxed beforehand in r²SCAN+rVV10 in VASP. The learned potential PET-MAD ranked its faces and endings, and with D3 chose the arrangement, and but for magnetic metals and some other magnets set the film's thinning and inner displacements and each slab's far face, which DFT holds as they are. r²SCAN+rVV10 in our DFT code (PAW, 480 eV, dipole correction) relaxed up to 6 Å on each side of the interface, and the same atoms of each slab alone, for up to three pairs of endings. The values are those of the pair with the highest work of separation less the cost of its two cuts, which is the potential's less what the bare slabs gain in DFT. Band edges are those of the unstrained bulk crystals in HSE06, plus any spin–orbit shift from r²SCAN in VASP, lined up by the atoms' potentials in each slab's middle, and followed to the interface along any field there.", "check_against_measurements": {"summary": "The valence offsets were compared with published measurements on 103 pairs, whatever face was measured, and the conduction offsets on 40, many of them derived from measured gaps. They were 0.91 and 0.93 eV off (root mean square). Half of the valence offsets were within 0.38 eV, but 19 missed by over 1 eV, and the worst by 3.9 eV. Sorted afterwards, those with a face that is said to be made neutral by a partly filled plane, or with a warning of a field, did no better than predicting no change, and those with a gap of over 6 eV were about 1.2 eV off. The work and the dipole are unchecked. About a fifth of the library was added after this comparison: most of its magnets, ordered alloys and semimetals, every crystal of over 24 atoms, and those with Pr, Nd or a noble gas.", "properties": {"valence offset": {"bar": "missed, with a mean error in a change of 0.92 eV, against a bar of 0.35 and 1.76 for predicting no change", "least_change_taken_as_resolved": "0.95 eV"}, "conduction offset": {"bar": "missed, with a mean error in a change of 0.70 eV, against a bar of 0.35 and 1.42 for predicting no change", "least_change_taken_as_resolved": "0.95 eV"}}}, "known_limit": "Our DFT code often warns that a k-mesh, which is shifted off Γ, lacks the crystal's symmetry. For 107 bulk crystals with that warning, the HSE06 gaps were within 0.1 eV of VASP's. Its effect on the slabs is untested.", "warnings": ["Nothing tests how far the two crystals would react in time, or whether this interface could be grown. Other faces, endings or oxygen contents can give very different values."], "substrate": {"formula": "Cu2MgSiSe4", "space_group": "Pmn2_1", "lattice_lengths_A": [7.916, 6.763, 6.495], "face": "(110)", "cells_in_the_ending": 1, "outer_planes_before_relaxing": "MgSe, CuSe at 0.4 Å, CuSe at 1.3 Å, SiSe at 1.8 Å", "on_the_relaxed_bare_face": "each element's outermost atom lies at a depth of 0.0 Å for Se, 1.0 Å for Cu, 1.0 Å for Mg and 1.7 Å for Si", "hse06_gap_eV": 2.12, "r2scan_rvv10_gap_without_spin_orbit_coupling_eV": 1.35, "spin_orbit_coupling_included": true, "bare_ionisation_energy_eV": 5.66, "bare_electron_affinity_eV": 3.54}, "film": {"formula": "Na2HgO2", "space_group": "I4/mmm", "lattice_lengths_A": [3.349, 3.349, 13.312], "face": "(001)", "cells_in_the_ending": 1, "outer_planes_before_relaxing": "Na, O at 0.4 Å, Hg at 2.4 Å", "on_the_relaxed_bare_face": "each element's outermost atom lies at a depth of 0.0 Å for Na, 0.3 Å for O and 2.3 Å for Hg", "note": "The lattice lengths are the unstrained crystal's, and the bare levels the strained film's.", "hse06_gap_eV": 2.79, "r2scan_rvv10_gap_without_spin_orbit_coupling_eV": 1.97, "spin_orbit_coupling_included": true, "bare_ionisation_energy_eV": 4.47, "bare_electron_affinity_eV": 1.68}, "fit": "6 cells of Na₂HgO₂(001) on 1 of Cu₂MgSiSe₄(110), with [010] along [001], in 67.6 Å² and 170 atoms; the film is strained by +3.6% and −3.0% in the plane and +0.1% along its normal", "values": {"valence_offset_eV": -0.71, "conduction_offset_eV": -0.04, "work_of_separation_J_per_m2": 0.53, "shortest_distance_across_A": 1.91, "interface_dipole_eV": -1.9, "alignment": "between types I and II, as the two conduction edges are nearly level"}, "standard_errors": {}, "definitions": {"valence_offset_eV": "The film's valence edge less the substrate's.", "conduction_offset_eV": "The film's conduction edge less the substrate's.", "work_of_separation_J_per_m2": "The energy to part the interface into two relaxed slabs, with the film still strained.", "shortest_distance_across_A": "The shortest distance between an atom of the substrate and one of the film.", "interface_dipole_eV": "How far joining raises the film's levels against the substrate's, from where a common vacuum level puts them."}, "search": ["the learned potential PET-MAD, with D3's dispersion, relaxed 32 placings, and has a work of separation of 0.63 J/m² for this one", "Cu₂MgSiSe₄ ends, before relaxing and in one cell of its face, in MgSe, CuSe at 0.4 Å, CuSe at 1.3 Å, SiSe at 1.8 Å", "Na₂HgO₂ ends, before relaxing and in one cell of its face, in Na, O at 0.4 Å, Hg at 2.4 Å"], "other_endings": [], "bonding": "shortest distance across 1.91 Å (O–Mg, the film's atom first); contacts within 1.17 times their covalent radii and 0.7 Å of both atoms' shortest: O–Mg 1.5 per nm² at 1.91 Å, Na–Se 5.9 per nm² at 2.99–3.33 Å, Na–Cu 1.5 per nm² at 3.18 Å", "structure": {"cell_A": [[6.495, 0.0, 0.0], [0.0, 10.411, 0.0], [0.0, 0.0, 60.48]], "symbols": "Mg Se Cu Se Cu Se Si Se Se Si Se Cu Se Cu Se Mg Mg Se Cu Se Cu Se Si Se Se Si Se Cu Se Cu Se Mg Mg Se Cu Se Cu Se Si Se Se Si Se Cu Se Cu Se Mg Mg Se Cu Se Cu Se Si Se Se Si Se Cu Se Cu Se Mg Mg Se Cu Se Cu Se Si Se Se Si Se Cu Se Cu Se Mg Na O Hg O Na Na O Hg O Na Na O Hg O Na Na O Hg O Na Na O Hg O Na Na O Hg O Na Na O Hg O Na Na O Hg O Na Na O Hg O Na Na O Hg O Na Na O Hg O Na Na O Hg O Na Na O Hg O Na Na O Hg O Na Na O Hg O Na Na O Hg O Na Na O Hg O Na Na O Hg O Na", "substrate_atoms": 80, "positions_from_the_learned_potential_A": [[6.12, 7.32, 8.83], [3.87, 6.82, 7.81], [3.12, 8.77, 8.87], [0.9, 9.46, 8.38], [6.1, 3.32, 9.77], [3.95, 3.35, 8.96], [3.26, 5.42, 9.51], [0.95, 5.29, 9.56], [4.3, 10.22, 10.29], [0.1, 10.11, 10.4], [0.98, 1.76, 10.81], [3.43, 2.02, 10.84], [4.07, 6.18, 11.56], [6.49, 6.36, 11.5], [0.73, 8.61, 12.04], [3.32, 8.62, 12.06], [0.08, 2.63, 13.03], [3.99, 2.6, 13.08], [3.24, 4.85, 13.44], [0.86, 5.07, 13.45], [6.49, 9.43, 14.18], [4.1, 9.46, 14.39], [3.3, 1.18, 14.74], [1.01, 1.09, 14.84], [4.26, 5.82, 15.39], [0.06, 5.74, 15.49], [0.86, 7.86, 15.83], [3.24, 7.9, 16.04], [4.1, 1.85, 16.78], [6.49, 2.06, 16.78], [0.74, 4.32, 17.15], [3.33, 4.29, 17.19], [0.08, 8.65, 18.18], [3.99, 8.61, 18.22], [3.24, 0.46, 18.58], [0.86, 0.68, 18.59], [6.49, 5.03, 19.32], [4.1, 5.07, 19.54], [3.3, 7.2, 19.88], [1.01, 7.11, 19.98], [4.26, 1.43, 20.53], [0.06, 1.35, 20.63], [0.86, 3.47, 20.97], [3.24, 3.51, 21.19], [4.1, 7.87, 21.92], [6.49, 8.08, 21.93], [0.74, 10.34, 22.29], [3.33, 10.3, 22.33], [0.08, 4.26, 23.32], [3.99, 4.22, 23.36], [3.24, 6.48, 23.72], [0.86, 6.7, 23.73], [6.49, 0.64, 24.46], [4.1, 0.68, 24.68], [3.3, 2.8, 25.02], [1.01, 2.72, 25.12], [4.26, 7.45, 25.67], [0.06, 7.37, 25.77], [0.86, 9.49, 26.12], [3.24, 9.53, 26.33], [4.1, 3.47, 27.06], [6.49, 3.69, 27.07], [0.75, 5.93, 27.42], [3.31, 5.89, 27.41], [0.08, 10.28, 28.47], [3.98, 10.3, 28.49], [3.26, 2.17, 28.99], [0.86, 2.32, 28.84], [0.09, 6.51, 29.65], [4.17, 6.7, 29.69], [3.32, 8.8, 30.09], [1.02, 8.67, 30.24], [4.27, 3.01, 31.01], [0.12, 3.02, 30.89], [0.78, 5.11, 31.46], [3.01, 5.0, 30.83], [4.12, 9.25, 32.17], [6.28, 10.07, 31.7], [0.78, 1.6, 32.53], [3.45, 1.28, 32.75], [2.1, 6.49, 52.67], [3.73, 4.75, 52.36], [0.47, 8.22, 50.37], [0.47, 8.22, 48.38], [2.09, 6.48, 48.03], [0.47, 8.22, 46.1], [2.09, 6.48, 45.73], [2.09, 6.48, 43.73], [2.09, 6.48, 41.73], [0.47, 8.22, 41.36], [2.09, 6.48, 39.45], [3.72, 4.75, 39.06], [0.47, 8.18, 37.07], [0.48, 8.17, 35.08], [2.11, 6.5, 34.64], [2.1, 3.01, 52.67], [3.73, 1.28, 52.36], [0.47, 4.75, 50.37], [0.47, 4.75, 48.38], [2.09, 3.01, 48.03], [0.47, 4.75, 46.1], [2.09, 3.01, 45.73], [2.09, 3.01, 43.73], [2.09, 3.01, 41.73], [0.47, 4.75, 41.36], [2.08, 3.03, 39.4], [3.71, 1.28, 38.65], [0.46, 4.8, 37.11], [0.46, 4.85, 35.13], [2.01, 3.24, 34.72], [2.1, 9.96, 52.67], [3.73, 8.22, 52.36], [0.47, 1.28, 50.37], [0.47, 1.28, 48.38], [2.09, 9.96, 48.03], [0.47, 1.28, 46.1], [2.09, 9.96, 45.73], [2.09, 9.95, 43.73], [2.09, 9.96, 41.73], [0.47, 1.28, 41.36], [2.08, 9.93, 39.41], [3.71, 8.22, 39.12], [0.49, 1.25, 37.23], [0.52, 1.25, 35.27], [2.02, 9.79, 34.73], [5.35, 6.49, 52.67], [0.48, 4.75, 52.36], [3.72, 8.22, 50.37], [3.71, 8.22, 48.38], [5.34, 6.48, 48.03], [3.71, 8.22, 46.1], [5.34, 6.48, 45.73], [5.34, 6.48, 43.73], [5.34, 6.48, 41.73], [3.71, 8.22, 41.36], [5.33, 6.48, 39.45], [0.46, 4.75, 39.09], [3.73, 8.23, 37.14], [3.74, 8.29, 35.16], [5.35, 6.52, 34.62], [5.35, 3.01, 52.67], [0.48, 1.28, 52.36], [3.72, 4.75, 50.37], [3.71, 4.75, 48.38], [5.34, 3.01, 48.03], [3.71, 4.75, 46.1], [5.34, 3.01, 45.73], [5.34, 3.01, 43.73], [5.34, 3.01, 41.73], [3.71, 4.75, 41.36], [5.34, 3.03, 39.41], [0.46, 1.28, 39.21], [3.73, 4.78, 37.07], [3.73, 4.78, 35.08], [5.45, 3.18, 34.6], [5.35, 9.96, 52.67], [0.48, 8.22, 52.36], [3.72, 1.28, 50.37], [3.71, 1.28, 48.38], [5.34, 9.96, 48.03], [3.71, 1.28, 46.1], [5.34, 9.96, 45.73], [5.34, 9.95, 43.73], [5.34, 9.96, 41.73], [3.71, 1.28, 41.36], [5.34, 9.94, 39.41], [0.46, 8.21, 39.05], [3.72, 1.34, 36.68], [3.73, 1.38, 34.63], [5.45, 9.89, 34.77]], "relaxed_positions_A": [[6.12, 7.32, 8.83], [3.87, 6.82, 7.81], [3.12, 8.77, 8.87], [0.9, 9.46, 8.38], [6.1, 3.32, 9.77], [3.95, 3.35, 8.96], [3.26, 5.42, 9.51], [0.95, 5.29, 9.56], [4.3, 10.22, 10.29], [0.1, 10.11, 10.4], [0.98, 1.76, 10.81], [3.43, 2.02, 10.84], [4.07, 6.18, 11.56], [6.49, 6.36, 11.5], [0.73, 8.61, 12.04], [3.32, 8.62, 12.06], [0.08, 2.63, 13.03], [3.99, 2.6, 13.08], [3.24, 4.85, 13.44], [0.86, 5.07, 13.45], [6.49, 9.43, 14.18], [4.1, 9.46, 14.39], [3.3, 1.18, 14.74], [1.01, 1.09, 14.84], [4.26, 5.82, 15.39], [0.06, 5.74, 15.49], [0.86, 7.86, 15.83], [3.24, 7.9, 16.04], [4.1, 1.85, 16.78], [6.49, 2.06, 16.78], [0.74, 4.32, 17.15], [3.33, 4.29, 17.19], [0.08, 8.65, 18.18], [3.99, 8.61, 18.22], [3.24, 0.46, 18.58], [0.86, 0.68, 18.59], [6.49, 5.03, 19.32], [4.1, 5.07, 19.54], [3.3, 7.2, 19.88], [1.01, 7.11, 19.98], [4.26, 1.43, 20.53], [0.06, 1.35, 20.63], [0.86, 3.47, 20.97], [3.24, 3.51, 21.19], [4.1, 7.87, 21.92], [6.49, 8.08, 21.93], [0.74, 10.34, 22.29], [3.33, 10.3, 22.33], [0.08, 4.26, 23.32], [3.99, 4.22, 23.36], [3.24, 6.48, 23.72], [0.86, 6.7, 23.73], [6.49, 0.64, 24.46], [4.1, 0.68, 24.68], [3.3, 2.8, 25.02], [1.01, 2.72, 25.12], [4.26, 7.45, 25.67], [0.06, 7.37, 25.77], [0.86, 9.49, 26.12], [3.24, 9.53, 26.33], [4.1, 3.47, 27.06], [6.49, 3.69, 27.07], [0.74, 5.93, 27.42], [3.3, 5.89, 27.41], [0.07, 10.27, 28.45], [3.97, 10.3, 28.5], [3.25, 2.18, 28.97], [0.86, 2.31, 28.83], [0.08, 6.53, 29.64], [4.16, 6.69, 29.7], [3.32, 8.8, 30.09], [1.02, 8.67, 30.25], [4.28, 3.0, 31.0], [0.12, 3.03, 30.88], [0.79, 5.11, 31.43], [3.02, 4.97, 30.81], [4.11, 9.27, 32.17], [6.29, 10.06, 31.71], [0.79, 1.61, 32.52], [3.45, 1.28, 32.74], [2.1, 6.49, 52.71], [3.72, 4.75, 52.4], [0.47, 8.22, 50.4], [0.46, 8.22, 48.42], [2.09, 6.49, 48.06], [0.46, 8.22, 46.14], [2.09, 6.49, 45.77], [2.09, 6.49, 43.77], [2.09, 6.49, 41.77], [0.46, 8.22, 41.4], [2.09, 6.49, 39.47], [3.71, 4.75, 39.08], [0.47, 8.18, 37.08], [0.48, 8.17, 35.1], [2.1, 6.5, 34.65], [2.1, 3.02, 52.71], [3.72, 1.28, 52.4], [0.47, 4.75, 50.4], [0.46, 4.75, 48.42], [2.09, 3.02, 48.06], [0.46, 4.75, 46.14], [2.09, 3.02, 45.77], [2.09, 3.02, 43.77], [2.09, 3.02, 41.77], [0.46, 4.75, 41.4], [2.09, 3.04, 39.42], [3.7, 1.29, 38.64], [0.46, 4.8, 37.14], [0.46, 4.84, 35.17], [2.0, 3.23, 34.72], [2.1, 9.96, 52.71], [3.72, 8.23, 52.4], [0.47, 1.28, 50.4], [0.46, 1.28, 48.42], [2.09, 9.96, 48.06], [0.46, 1.28, 46.14], [2.09, 9.96, 45.77], [2.09, 9.96, 43.77], [2.09, 9.96, 41.77], [0.46, 1.28, 41.4], [2.08, 9.94, 39.43], [3.71, 8.23, 39.16], [0.48, 1.25, 37.28], [0.52, 1.24, 35.32], [2.03, 9.79, 34.73], [5.34, 6.49, 52.71], [0.48, 4.75, 52.4], [3.71, 8.22, 50.4], [3.71, 8.22, 48.42], [5.33, 6.49, 48.06], [3.71, 8.22, 46.14], [5.33, 6.49, 45.77], [5.33, 6.49, 43.77], [5.33, 6.49, 41.77], [3.71, 8.22, 41.4], [5.33, 6.49, 39.47], [0.46, 4.75, 39.12], [3.72, 8.24, 37.18], [3.74, 8.29, 35.21], [5.34, 6.52, 34.63], [5.34, 3.02, 52.71], [0.48, 1.28, 52.4], [3.71, 4.75, 50.4], [3.71, 4.75, 48.42], [5.33, 3.02, 48.06], [3.71, 4.75, 46.14], [5.33, 3.02, 45.77], [5.33, 3.02, 43.77], [5.33, 3.02, 41.77], [3.71, 4.75, 41.4], [5.33, 3.03, 39.42], [0.45, 1.29, 39.24], [3.72, 4.77, 37.09], [3.73, 4.76, 35.11], [5.45, 3.17, 34.61], [5.34, 9.96, 52.71], [0.48, 8.23, 52.4], [3.71, 1.28, 50.4], [3.71, 1.28, 48.42], [5.33, 9.96, 48.06], [3.71, 1.28, 46.14], [5.33, 9.96, 45.77], [5.33, 9.96, 43.77], [5.33, 9.96, 41.77], [3.71, 1.28, 41.4], [5.33, 9.95, 39.43], [0.46, 8.22, 39.06], [3.71, 1.34, 36.66], [3.73, 1.37, 34.62], [5.45, 9.89, 34.77]], "largest_force_eV_per_A": 0.072}, "run_times": ["structure search with the learned potential PET-MAD and D3 (170 atoms): 288 s on 16 vCPUs (AMD EPYC).", "r²SCAN+rVV10 potentials and edges of a bulk crystal in our DFT code, 2 runs (5 to 16 atoms): 4 to 14 s each on 16 vCPUs (AMD EPYC).", "HSE06 band edges of a bulk crystal in our DFT code, 2 runs (5 to 16 atoms): 7 to 12 s each on 16 vCPUs (AMD EPYC, Intel Xeon).", "r²SCAN+rVV10 relaxation of a slab in our DFT code, 3 runs (80 to 170 atoms): 138 to 1,290 s each on 16 vCPUs (Intel Xeon).", "r²SCAN+rVV10 single point of a slab in our DFT code, 3 runs (80 to 170 atoms): 50 to 370 s each on 16 vCPUs (Intel Xeon)."]}